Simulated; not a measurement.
{"material": "Pm-3m MgPd(110) on Fm-3m Ba₂MgWO₆(110)", "family": "metals on semiconductors and insulators", "design": {"substrate": "Ba2MgWO6", "film": "MgPd", "fit": 1}, "method": "One abrupt interface between two stoichiometric slabs in vacuum, at 0 K, with the film strained to the substrate. Indices are on the axes of each space group's standard setting. Each crystal was relaxed beforehand in r²SCAN+rVV10 in VASP. The learned potential PET-MAD ranked its faces and endings, and with D3 chose the arrangement, and but for magnetic metals and some other magnets set the film's thinning and inner displacements and each slab's far face, which DFT holds as they are. r²SCAN+rVV10 in our DFT code (PAW, 480 eV, dipole correction) relaxed up to 6 Å on each side of the interface, and the same atoms of each slab alone, for up to three pairs of endings. The values are those of the pair with the highest work of separation less the cost of its two cuts, which is the potential's less what the bare slabs gain in DFT. Band edges are those of the unstrained bulk crystals in HSE06, plus any spin–orbit shift from r²SCAN in VASP, lined up by the atoms' potentials in each slab's middle, and followed to the interface along any field there.", "check_against_measurements": {"summary": "The barriers were compared with published measurements on 249 pairs, whatever face was measured and with a pair's two barriers related by its measured gap, and were 0.45 eV off for electrons and 0.53 for holes (root mean square), with the largest misses on wide gaps. Their differences between two substrates under one metal beat predicting none, though for electrons only narrowly without the gaps of over 5 eV, but those between two metals on one substrate didn't: they were 0.44 eV off against 0.38, though 70% of those measured at 0.2 eV or more had the right sign. The works were compared with those of 62 pairs, mostly from liquid drops on ceramics or glass and then raised by 28% (the median by which the solid metals' calculated surface energies exceed their liquids' measured surface tensions), and were 0.76 J/m² too high on average, most of all on nitrides, SiC and diamond, and their differences were worse than predicting none (1.04 against 0.54 J/m²). The dipole is unchecked. Where two metals' barriers were calculated to differ by 0.65 eV or more, the measured difference was typically a third of that, so a ranking of metals is the calculation's, and may not hold in real contacts. The 25 electron barriers that were calculated at 0.6 eV or less, with 1.5 eV or more for holes, were 0.5 eV too low on average. About a fifth of the library was added after this comparison: most of its magnets, ordered alloys and semimetals, every crystal of over 24 atoms, and those with Pr, Nd or a noble gas. Eleven electron barriers with those metals, seven of them Cr's, were then 0.77 eV off, or 0.43 without Cr on BN, which was 2.2 eV too low. Three more were stopped unfinished.", "properties": {"electron barrier": {"bar": "missed, with an error in a change of substrate of 0.63 eV, against a bar of 0.40 and 1.31 for predicting no change", "least_change_taken_as_resolved": "0.65 eV"}, "hole barrier": {"bar": "missed, with an error in a change of substrate of 0.80 eV, against a bar of 0.40 and 1.71 for predicting no change", "least_change_taken_as_resolved": "0.8 eV"}}, "failed": {"a barrier's change between two metals on one substrate": "an error of 0.44 eV, against a bar of 0.40 and 0.38 for predicting no change", "work of separation": "an error in a change of 1.04 J/m², against a bar of 0.45 and 0.54 for predicting no change"}}, "known_limit": "Against measurements of liquid metals on crystals with a gap, this method's works of separation did worse than predicting no change. They are those of ideal, clean faces, and can be many times the measured ones, above all on diamond, SiC and nitrides. Our DFT code often warns that a k-mesh, which is shifted off Γ, lacks the crystal's symmetry. For 107 bulk crystals with that warning, the HSE06 gaps were within 0.1 eV of VASP's. Its effect on the slabs is untested.", "warnings": ["Nothing tests how far the two crystals would react in time, or whether this interface could be grown. Other faces, endings or oxygen contents can give very different values."], "caution": "Some of these results are doubtful; see the notes after them.", "substrate": {"formula": "Ba2MgWO6", "space_group": "Fm-3m", "lattice_lengths_A": [8.076, 8.076, 8.076], "face": "(110)", "cells_in_the_ending": 1, "outer_planes_before_relaxing": "O₂, Ba₂MgWO₂ at 1.4 Å, O₄ at 2.8 Å (the cut goes through a plane of O₄, and leaves it partly filled, with O₂)", "on_the_relaxed_bare_face": "each element's outermost atom lies at a depth of 0.0 Å for O, 1.1 Å for W, 1.3 Å for Ba and 1.6 Å for Mg", "hse06_gap_eV": 4.29, "r2scan_rvv10_gap_without_spin_orbit_coupling_eV": 3.31, "spin_orbit_coupling_included": true, "bare_ionisation_energy_eV": 7.06, "bare_electron_affinity_eV": 2.77}, "film": {"formula": "MgPd", "space_group": "Pm-3m", "lattice_lengths_A": [3.142, 3.142, 3.142], "face": "(110)", "cells_in_the_ending": 1, "outer_planes_before_relaxing": "MgPd, MgPd at 2.2 Å", "on_the_relaxed_bare_face": "each element's outermost atom lies at a depth of 0.0 Å for Mg and 0.2 Å for Pd", "note": "The lattice lengths are the unstrained crystal's, and the bare levels the strained film's.", "bare_work_function_eV": 4.09}, "fit": "3 cells of MgPd(110) on 1 of Ba₂MgWO₆(110), with [1-11] along [1-10], in 46.1 Å² and 106 atoms; the film is strained by +4.9% and +4.9% in the plane and −3.9% along its normal", "values": {"electron_barrier_eV": 0.43, "hole_barrier_eV": 3.86, "work_of_separation_J_per_m2": 1.24, "shortest_distance_across_A": 1.99, "interface_dipole_eV": 0.89}, "standard_errors": {}, "definitions": {"electron_barrier_eV": "The substrate's conduction edge less the Fermi level.", "hole_barrier_eV": "The Fermi level less the substrate's valence edge.", "work_of_separation_J_per_m2": "The energy to part the interface into two relaxed slabs, with the film still strained.", "shortest_distance_across_A": "The shortest distance between an atom of the substrate and one of the film.", "interface_dipole_eV": "How far joining raises the film's levels against the substrate's, from where a common vacuum level puts them."}, "search": ["the learned potential PET-MAD, with D3's dispersion, relaxed 32 placings, and has a work of separation of 1.45 J/m² for this one", "Ba₂MgWO₆ ends, before relaxing and in one cell of its face, in O₂, Ba₂MgWO₂ at 1.4 Å, O₄ at 2.8 Å (the cut goes through a plane of O₄, and leaves it partly filled, with O₂)", "MgPd ends, before relaxing and in one cell of its face, in MgPd, MgPd at 2.2 Å"], "other_endings": [], "bonding": "shortest distance across 1.99 Å (Mg–O, the film's atom first); contacts within 1.17 times their covalent radii and 0.7 Å of both atoms' shortest: Mg–O 4.3 per nm² at 1.99–2.09 Å, Pd–O 2.2 per nm² at 2.29 Å, Pd–Mg 2.2 per nm² at 2.96 Å, Pd–Ba 2.2 per nm² at 3.23 Å, Mg–Ba 4.3 per nm² at 3.68–3.86 Å", "structure": {"cell_A": [[5.71, 0.0, 0.0], [0.0, 8.076, 0.0], [0.0, 0.0, 46.08]], "symbols": "O O Ba Ba Mg W O O O O O O Ba Ba Mg W O O O O O O Ba Ba Mg W O O O O O O Ba Ba Mg W O O O O O O Ba Ba Mg W O O O O O O Ba Ba Mg W O O O O O O Ba Ba Mg W O O O O Mg Pd Mg Pd Mg Pd Mg Pd Mg Pd Mg Pd Mg Pd Mg Pd Mg Pd Mg Pd Mg Pd Mg Pd Mg Pd Mg Pd Mg Pd Mg Pd Mg Pd Mg Pd", "substrate_atoms": 70, "positions_from_the_learned_potential_A": [[4.3, 4.04, 7.05], [1.41, 4.04, 7.05], [2.86, 2.2, 8.33], [2.86, 5.88, 8.34], [5.71, 0.0, 8.62], [5.71, 4.04, 8.15], [5.71, 6.05, 8.3], [5.71, 2.03, 8.3], [1.37, 4.04, 9.7], [4.34, 4.04, 9.7], [1.54, 8.07, 9.77], [4.17, 8.07, 9.77], [0.0, 5.98, 11.15], [0.0, 2.1, 11.15], [2.85, 4.04, 11.16], [2.86, 0.0, 11.2], [2.85, 1.92, 11.19], [2.85, 6.16, 11.19], [4.22, 0.0, 12.54], [1.49, 0.0, 12.54], [4.35, 4.04, 12.67], [1.36, 4.04, 12.67], [2.86, 2.02, 14.03], [2.86, 6.06, 14.03], [0.0, 0.0, 14.03], [0.0, 4.04, 14.03], [0.0, 5.97, 14.03], [0.0, 2.11, 14.03], [1.36, 4.04, 15.4], [4.35, 4.04, 15.4], [1.49, 0.0, 15.52], [4.22, 0.0, 15.52], [0.0, 6.06, 16.89], [0.0, 2.02, 16.89], [2.86, 4.04, 16.89], [2.86, 0.0, 16.89], [2.86, 1.93, 16.89], [2.86, 6.15, 16.89], [4.22, 0.0, 18.25], [1.49, 0.0, 18.25], [4.35, 4.04, 18.38], [1.36, 4.04, 18.38], [2.86, 2.02, 19.74], [2.86, 6.06, 19.74], [0.0, 0.0, 19.74], [0.0, 4.04, 19.74], [0.0, 5.97, 19.74], [0.0, 2.11, 19.74], [1.36, 4.04, 21.11], [4.35, 4.04, 21.11], [1.48, 0.0, 21.31], [4.23, 0.0, 21.31], [0.0, 6.05, 22.59], [5.71, 2.02, 22.55], [2.86, 4.05, 22.56], [2.85, 8.07, 22.64], [2.85, 1.92, 22.66], [2.86, 6.15, 22.63], [4.19, 8.06, 24.06], [1.51, 8.05, 24.07], [4.33, 4.08, 24.07], [1.39, 4.07, 24.07], [2.86, 2.09, 25.4], [2.9, 5.96, 25.46], [5.7, 8.06, 25.41], [0.01, 3.98, 25.42], [5.71, 5.98, 25.58], [0.02, 2.09, 25.34], [1.29, 4.08, 26.8], [4.34, 3.97, 26.77], [0.3, 1.56, 39.03], [5.06, 4.25, 38.84], [4.11, 2.9, 36.83], [1.26, 2.9, 36.87], [0.31, 1.56, 34.73], [5.06, 4.25, 34.73], [4.14, 2.92, 32.59], [1.27, 2.89, 32.63], [0.28, 1.5, 30.49], [5.14, 4.33, 30.46], [4.27, 2.89, 28.41], [1.48, 2.75, 28.58], [2.21, 4.25, 39.03], [1.25, 6.95, 38.84], [0.31, 5.6, 36.83], [3.16, 5.59, 36.87], [2.21, 4.25, 34.73], [1.26, 6.94, 34.73], [0.32, 5.59, 32.63], [3.17, 5.59, 32.64], [2.25, 4.23, 30.54], [1.21, 6.79, 30.44], [0.2, 5.59, 27.85], [3.16, 5.74, 28.61], [4.11, 6.95, 39.03], [3.16, 1.56, 38.84], [2.21, 0.21, 36.83], [5.06, 0.21, 36.87], [4.11, 6.94, 34.73], [3.16, 1.56, 34.73], [2.19, 0.18, 32.57], [5.05, 0.22, 32.63], [4.17, 6.98, 30.53], [3.17, 1.56, 30.5], [2.12, 0.17, 28.45], [4.96, 0.16, 28.31]], "relaxed_positions_A": [[4.3, 4.04, 7.05], [1.41, 4.04, 7.05], [2.86, 2.2, 8.33], [2.86, 5.88, 8.34], [5.71, 0.0, 8.62], [5.71, 4.04, 8.15], [5.71, 6.05, 8.3], [5.71, 2.03, 8.3], [1.37, 4.04, 9.7], [4.34, 4.04, 9.7], [1.54, 8.07, 9.77], [4.17, 8.07, 9.77], [0.0, 5.98, 11.15], [0.0, 2.1, 11.15], [2.85, 4.04, 11.16], [2.86, 0.0, 11.2], [2.85, 1.92, 11.19], [2.85, 6.16, 11.19], [4.22, 0.0, 12.54], [1.49, 0.0, 12.54], [4.35, 4.04, 12.67], [1.36, 4.04, 12.67], [2.86, 2.02, 14.03], [2.86, 6.06, 14.03], [0.0, 0.0, 14.03], [0.0, 4.04, 14.03], [0.0, 5.97, 14.03], [0.0, 2.11, 14.03], [1.36, 4.04, 15.4], [4.35, 4.04, 15.4], [1.49, 0.0, 15.52], [4.22, 0.0, 15.52], [0.0, 6.06, 16.89], [0.0, 2.02, 16.89], [2.86, 4.04, 16.89], [2.86, 0.0, 16.89], [2.86, 1.93, 16.89], [2.86, 6.15, 16.89], [4.22, 0.0, 18.25], [1.49, 0.0, 18.25], [4.35, 4.04, 18.38], [1.36, 4.04, 18.38], [2.86, 2.02, 19.74], [2.86, 6.06, 19.74], [0.0, 0.0, 19.74], [0.0, 4.04, 19.74], [0.0, 5.97, 19.74], [0.0, 2.11, 19.74], [1.36, 4.04, 21.11], [4.35, 4.04, 21.11], [1.47, 0.0, 21.27], [4.2, 0.0, 21.27], [-0.02, 6.04, 22.62], [5.69, 2.03, 22.59], [2.83, 4.04, 22.59], [2.83, 8.07, 22.62], [2.83, 1.92, 22.6], [2.84, 6.15, 22.59], [4.16, 8.09, 24.03], [1.49, 8.05, 24.03], [4.3, 4.05, 24.04], [1.36, 4.05, 24.07], [2.79, 2.1, 25.39], [2.84, 5.95, 25.44], [5.65, 8.07, 25.42], [-0.05, 4.02, 25.44], [5.64, 5.97, 25.4], [0.03, 2.11, 25.33], [1.22, 4.17, 26.83], [4.27, 3.92, 26.73], [0.38, 1.57, 39.12], [5.14, 4.27, 38.93], [4.19, 2.92, 36.92], [1.33, 2.91, 36.96], [0.38, 1.57, 34.82], [5.14, 4.26, 34.82], [4.22, 2.92, 32.67], [1.35, 2.91, 32.69], [0.38, 1.5, 30.56], [5.21, 4.29, 30.5], [4.33, 2.86, 28.41], [1.51, 2.74, 28.6], [2.28, 4.27, 39.12], [1.33, 6.96, 38.93], [0.38, 5.61, 36.92], [3.24, 5.61, 36.96], [2.29, 4.26, 34.82], [1.34, 6.95, 34.82], [0.38, 5.59, 32.69], [3.24, 5.59, 32.71], [2.33, 4.25, 30.57], [1.32, 6.84, 30.52], [0.43, 5.57, 28.17], [3.33, 5.76, 28.63], [4.19, 6.96, 39.12], [3.23, 1.57, 38.93], [2.29, 0.22, 36.92], [5.14, 0.22, 36.96], [4.19, 6.95, 34.82], [3.24, 1.57, 34.82], [2.28, 0.2, 32.66], [5.14, 0.23, 32.7], [4.25, 6.99, 30.6], [3.27, 1.59, 30.56], [2.29, 0.17, 28.49], [5.15, 0.12, 28.34]], "largest_force_eV_per_A": 0.03}, "notes_on_the_results": {"warnings": ["Ba₂MgWO₆'s bare levels, and so the dipole, are those of its partly filled plane, and may be far from a real surface's. So may the line-up, where the crystals hardly bond."]}, "run_times": ["structure search with the learned potential PET-MAD and D3 (106 atoms): 237 s on 16 vCPUs (AMD EPYC).", "r²SCAN+rVV10 potentials and edges of a bulk crystal in our DFT code (10 atoms): 14 s on 16 vCPUs (AMD EPYC).", "HSE06 band edges of a bulk crystal in our DFT code (10 atoms): 14 s on 16 vCPUs (AMD EPYC).", "r²SCAN+rVV10 relaxation of a slab in our DFT code, 3 runs (36 to 106 atoms): 31 to 369 s each on 16 vCPUs (AMD EPYC, Intel Xeon).", "r²SCAN+rVV10 single point of a slab in our DFT code, 3 runs (36 to 106 atoms): 50 to 238 s each on 16 vCPUs (AMD EPYC)."]}